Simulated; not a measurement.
{"series": "Pairs of N on a site of O with a defect on a site of O in monoclinic ZrO2, at the charge +3", "what_changes": "the partner", "about": "These values are gathered from the members' own records, and the series may have further members that aren't given here. A pair of members is compared in the methods that have both. The methods disagree on it if two put it in opposite orders, each by more than any stated margin, and it's otherwise too close to tell if one is within that margin. Signs are counted likewise. A percentage is null where the mean size is within the margin. Agreement between methods doesn't show that they're right.", "quantities": [{"quantity": "the relaxation volume with the Fermi level tied to the conduction band's edge, in Å³", "methods_and_checks": ["Plane-wave PAW DFT, from supercells' stresses, with each method on its own lattice. Against measurements, and as a share of their mean size, HSE06 missed the volumes of 12 dopants in Si, Ge, GaAs and diamond by 20% on average, the pressure shifts of 16 levels in Si, Ge, GaAs and InP by 19%, and the traceless dipoles of 6 defects in Si and diamond by 26%, with every clear sign right. Most of those levels' shifts are largely the band's own. No other host was checked, and so no oxide or nitride."], "members": [{"member": "C on a site of O", "HSE06": 3.8, "DD-r²SCAN": 3.5, "r²SCAN": 3.3}, {"member": "F on a site of O", "note": "In the search this pair lay above its separated parts at every Fermi level, so it isn't bound, and would last only while they can't move.", "HSE06": 3.0, "DD-r²SCAN": 4.0, "r²SCAN": 3.9, "HSEsol": 5.0}, {"member": "N on a site of O", "HSE06": 3.7, "DD-r²SCAN": 4.0, "r²SCAN": 3.9}], "agreement": {"margin": 0.7, "all methods": {"on_each_member's_sign": {"agree": 3, "disagree": 0}, "on_each_pair's_order": {"agree": 0, "disagree": 0, "too_close_to_tell": 3}}, "DD-r²SCAN against HSE06": {"on_each_member's_sign": {"agree": 3, "disagree": 0}, "on_each_pair's_order": {"agree": 0, "disagree": 0, "too_close_to_tell": 3}, "mean_difference": 0.333, "mean_absolute_difference_as_percent_of_the_mean_size": 15.2, "mean_absolute_difference_in_changes_between_members_as_percent_of_their_mean_size": null}, "r²SCAN against HSE06": {"on_each_member's_sign": {"agree": 3, "disagree": 0}, "on_each_pair's_order": {"agree": 0, "disagree": 0, "too_close_to_tell": 3}, "mean_difference": 0.2, "mean_absolute_difference_as_percent_of_the_mean_size": 15.2, "mean_absolute_difference_in_changes_between_members_as_percent_of_their_mean_size": null}}}]}